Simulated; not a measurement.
{"formula": "KAgF5", "space_group": "C2/m", "property": "Bader charges", "method": {"name": "r²SCAN, with Bader's analysis of the density", "program": "our DFT code", "known_error": "In our tests on over 100 crystals, our DFT code's and VASP's mean charges of an element differed by 0.01 e in the median, and by about 0.3 e at most, in perchlorates, where our DFT code's match a calculation with all the electrons."}, "notes": ["A Bader charge is not an oxidation state: in a salt it's usually smaller, and in an alloy it also counts how the atoms share the space.", "Our own script averages the atoms' charges, and gives any maximum of the density on a bond between two like atoms of a non-metal or metalloid to those atoms.", "Electrons between the atoms, as in an electride, count as an atom's unless the density has a maximum there."], "caution": "The crystal's structure or ground state is in some doubt; see the notes after the results.", "values": {"mean_charges_e": {"K": 0.92, "Ag": 1.8, "F": -0.54}, "mean_basin_volumes_Å3": {"K": 18.8, "Ag": 10.8, "F": 14.7}}, "structure": {"cell": {"a": 9.01, "b": 4.16, "c": 5.989, "beta": 113.32}, "sites": [["K", "2a", 0, 0, 0], ["Ag", "2d", 0, 0.5, 0.5], ["F", "2c", 0, 0, 0.5], ["F", "4i", 0.332, 0, 0.1802], ["F", "4i", 0.3575, 0, 0.666]], "relaxed_in": "r²SCAN", "starting_structure": "a guess, made by putting other elements into another crystal's structure, and relaxing or resizing it with learned potentials"}, "ground_state": {"method": "r²SCAN", "program": "our DFT code", "energy_above_hull_meV_per_atom": 4, "magnetic_order": "none"}, "notes_on_the_results": {"notes": ["The remaining notes are on the crystal's structure and ground state.", "By the formula's charges, there are holes on its Ag or its anions, which r²SCAN may spread too far. So the real crystal may have moments or a gap, as most other salts with such holes do in our calculations."]}, "run_times": {"this_property": ["Our DFT code, r²SCAN single point with Bader charges (7 atoms, 972 k-points): 11 s on 16 vCPUs (Intel Xeon)."]}}